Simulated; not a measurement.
{"subject": "Diffusion of C as an interstitial along the Σ5 (310)[001] symmetric tilt boundary of RuAl (CsCl type)", "series": ["Interstitials diffusing along the Σ5 (310)[001] symmetric tilt boundary of RuAl (CsCl type), in which the moving element changes", "Diffusion of C as an interstitial along grain boundaries of RuAl (CsCl type), in which the boundary changes"], "method": "Plane-wave PAW r²SCAN, at a cutoff of 450 eV, with no spin–orbit coupling, zero-point energy, tunnelling or entropy. The periodic cell has 156 sites and one defect, 8.9 Å from its images. Its size is fixed, as are the atoms at its second boundary, 12.5 Å away. The perfect crystal's cell has 128 sites, and meshes that are about as dense. A learned potential proposed the defect's forms and the hops between them, some of several atoms at once, within about 4.5 Å of the boundary. An optimiser of ours then relaxed on r²SCAN's forces the forms that might be lowest, and the forms and saddles of the lowest routes, aiming at 0.03 eV/Å, on 4 k-points and with a Gaussian smearing of 0.25 eV. Those runs had no spin. Hops in which atoms pass from site to site in a ring round the cell, or that take an antisite about half its width from the rest of the defect, were left out. Each relaxed hop was traced from end to end, in steps that move no atom by more than about 1 Å, so a short one may have no points but its ends and its top. No frequencies were calculated. Each energy is a single point on 26 k-points, with a search for lower electronic states, extrapolated from a smearing of 0.15 eV. There the program solves a few k-points and interpolates to the rest, and the search's trials take a coarser mesh. The other methods are such single points on r²SCAN's deciding structures, on 26 k-points, scaled to their own volume of RuAl: PBEsol (390 eV, lengths × 0.9975) and RPBE (390 eV, lengths × 1.0131). Lengths, charges and moments are r²SCAN's. A route is a chain of hops that carries C on without end, at least partly along the named direction, and its migration barrier is its highest point over that defect's lowest form. Each migration barrier counts from the lowest state in its own cell, so where the boundary binds the mover it can have a higher one than the crystal and still carry more.", "known_errors": "In random cases without a gap, a second search, twice as hard and on another potential, changed the easiest direction's value by 0.03 eV on average (2% of the mean value), and by over 0.1 eV in 4 of 32, and the other direction's by 0.02 eV on average (1% of the mean value), and by over 0.1 eV in 3 of 32. In tests, mostly of metals' grain boundaries, a new search in a cell of about twice the area changed the easiest direction's value by 0.15 eV on average (8% of the mean value), and by over 0.1 eV in 7 of 12, and the other direction's by 0.13 eV on average (6% of the mean value), and by over 0.1 eV in 3 of 11. One ordered boundary or interface at 0 K isn't a real one, which is more disordered and has many routes.", "lab_check": "Too few measurements could be compared to pass or fail our migration barriers in conducting compounds. The mean error of r²SCAN was 1.56 eV for 3 loosely measured activation energies of guests in films of TiN (205% of their size, with all of ours too high). Such measurements disagree widely, and a film may have open gaps between its grains.", "clean_boundary": {"method": "r²SCAN", "crystal": "CsCl type", "sigma": 5, "disorientation_deg": 36.87, "energy_J_m2": 1.424, "excess_volume_A": 0.25, "work_of_separation_J_m2": 3.66, "roomiest_hole_radius_A": 2.05, "roomiest_hole_radius_in_the_bulk_A": 1.67, "repeat_in_coincidence_cells": 1, "found_by": "A search of 759 trials on interatomic potentials, ranked by the learned PET-MAD, varied the grains' slide, the boundary's number of atoms and its repeat, at the crystal's composition. r²SCAN relaxed the lowest candidates, and this is the lowest of those that ended soundly, or the simplest that ties with it."}, "in_the_perfect_crystal": [{"defect": "C as an interstitial", "searched": {"PET-MAD": {"starts": 23, "forms": 2, "paths": 15}, "r²SCAN": {"forms": 2, "paths": 1}}, "forms": [{"form": "A", "C": {"neighbours_A": {"Al": [1.93, 1.93], "Ru": [2.02, 2.02, 2.02, 2.02]}, "next_atom_beyond_those_A": 3.36, "Voronoi_volume_A3": 7.9, "Bader_charge_e": -1.61}, "over_the_lowest_form_eV": {"r²SCAN": 0.0}}, {"form": "B", "C": {"neighbours_A": {"Ru": [1.78, 1.78], "Al": [2.2, 2.2, 2.2, 2.2]}, "next_atom_beyond_those_A": 3.33, "Voronoi_volume_A3": 8.6, "Bader_charge_e": -1.56}, "over_the_lowest_form_eV": {"r²SCAN": 1.31}}], "main_hops": [{"hop": 1, "between_forms": ["B", "A"], "atoms_that_move_A": [["C", 1.49]], "C_at_the_top": {"neighbours_A": {"Ru": [1.81, 1.81], "Al": [2.04, 2.04]}, "next_atom_beyond_those_A": 2.54, "Voronoi_volume_A3": 8.9, "Bader_charge_e": -1.43}, "top_over_its_two_ends_eV": {"r²SCAN": [0.4, 1.72]}, "top_over_the_lowest_form_eV": {"r²SCAN": 1.72}}], "lowest_route_in_any_direction": {"hops_in_a_repeat": 2, "repeat_A": 2.98, "highest_hop": 1, "migration_barrier_eV": {"r²SCAN": 1.72, "PBEsol": 1.73, "RPBE": 1.55}}}], "at_the_boundary": [{"defect": "C as an interstitial", "searched": {"PET-MAD": {"starts": 176, "forms": 51, "paths": 252}, "r²SCAN": {"forms": 5, "paths": 6, "further_tops_looked_at": 4}}, "forms": [{"form": "A", "C": {"height_A": 0.03, "neighbours_A": {"Ru": [1.96, 1.96, 1.99, 2.09], "Al": [2.44, 2.44]}, "next_atom_beyond_those_A": 3.14, "Voronoi_volume_A3": 10.3, "Bader_charge_e": -0.85}, "over_the_lowest_form_eV": {"r²SCAN": 0.0}}, {"form": "B", "C": {"height_A": 0.71, "neighbours_A": {"Ru": [1.93, 2.03, 2.03, 2.07, 2.53], "Al": [2.17, 2.44]}, "next_atom_beyond_those_A": 3.32, "Voronoi_volume_A3": 9.3, "Bader_charge_e": -1.09}, "atoms_between_sites": ["C", "Ru"], "host_atoms_well_off_their_sites": 1, "over_the_lowest_form_eV": {"r²SCAN": 0.23}}, {"form": "C", "C": {"height_A": 0.2, "neighbours_A": {"Ru": [1.97, 1.97, 2.01, 2.03], "Al": [2.26, 2.27]}, "next_atom_beyond_those_A": 2.82, "Voronoi_volume_A3": 9.3, "Bader_charge_e": -1.1}, "over_the_lowest_form_eV": {"r²SCAN": 0.36}}, {"form": "D", "C": {"height_A": 0.69, "neighbours_A": {"Al": [2.07, 2.07, 2.24, 2.24, 2.28, 2.29], "Ru": [2.15, 2.43]}, "next_atom_beyond_those_A": 3.17, "Voronoi_volume_A3": 9.2, "Bader_charge_e": -2.64}, "over_the_lowest_form_eV": {"r²SCAN": 1.19}}, {"form": "E", "C": {"height_A": 0.14, "neighbours_A": {"Al": [1.93, 1.98, 2.1], "Ru": [1.99, 1.99]}, "next_atom_beyond_those_A": 2.93, "Voronoi_volume_A3": 9.9, "Bader_charge_e": -1.89}, "over_the_lowest_form_eV": {"r²SCAN": 1.55}}], "main_hops": [{"hop": 1, "between_forms": ["B", "B"], "atoms_that_move_A": [["Ru", 1.4]], "Ru_at_the_top": {"height_A": 0.55, "neighbours_A": {"C": [1.92]}, "next_atom_beyond_those_A": 2.34, "Voronoi_volume_A3": 14.3, "Bader_charge_e": -0.82}, "top_over_its_two_ends_eV": {"r²SCAN": [0.17, 0.17]}, "top_over_the_lowest_form_eV": {"r²SCAN": 0.41}}, {"hop": 2, "between_forms": ["B", "A"], "atoms_that_move_A": [["C", 1.56]], "C_at_the_top": {"height_A": 0.34, "neighbours_A": {"Ru": [1.88, 1.9, 2.0]}, "next_atom_beyond_those_A": 2.27, "Voronoi_volume_A3": 10.2, "Bader_charge_e": -0.91}, "top_over_its_two_ends_eV": {"r²SCAN": [0.28, 0.52]}, "top_over_the_lowest_form_eV": {"r²SCAN": 0.52}}, {"hop": 3, "between_forms": ["A", "C"], "atoms_that_move_A": [["C", 1.86]], "C_at_the_top": {"height_A": 0.52, "neighbours_A": {"Ru": [1.83, 1.83, 2.16]}, "next_atom_beyond_those_A": 2.57, "Voronoi_volume_A3": 10.6, "Bader_charge_e": -0.74}, "top_over_its_two_ends_eV": {"r²SCAN": [0.91, 0.55]}, "top_over_the_lowest_form_eV": {"r²SCAN": 0.91}}, {"hop": 4, "between_forms": ["E", "D"], "atoms_that_move_A": [["C", 2.53]], "C_at_the_top": {"height_A": 0.03, "neighbours_A": {"Ru": [1.89, 2.28], "Al": [1.91, 2.06, 2.22]}, "next_atom_beyond_those_A": 2.71, "Voronoi_volume_A3": 10.1, "Bader_charge_e": -1.85}, "top_over_its_two_ends_eV": {"r²SCAN": [0.16, 0.52]}, "top_over_the_lowest_form_eV": {"r²SCAN": 1.71}}, {"hop": 5, "between_forms": ["D", "C"], "atoms_that_move_A": [["C", 3.29]], "C_at_the_top": {"height_A": 0.68, "neighbours_A": {"Ru": [1.9, 1.92, 2.19], "Al": [1.97, 1.97]}, "next_atom_beyond_those_A": 2.66, "Voronoi_volume_A3": 9.0, "Bader_charge_e": -1.49}, "top_over_its_two_ends_eV": {"r²SCAN": [0.76, 1.59]}, "top_over_the_lowest_form_eV": {"r²SCAN": 1.95}}, {"hop": 6, "between_forms": ["E", "B"], "atoms_that_move_A": [["C", 2.32]], "C_at_the_top": {"height_A": 0.61, "neighbours_A": {"Ru": [1.81, 1.81]}, "next_atom_beyond_those_A": 2.05, "Voronoi_volume_A3": 9.5, "Bader_charge_e": -1.53}, "top_over_its_two_ends_eV": {"r²SCAN": [0.65, 1.97]}, "top_over_the_lowest_form_eV": {"r²SCAN": 2.2}}], "lowest_route_along_[001]": {"hops_in_a_repeat": 3, "repeat_A": {"[001]": 2.98, "[1-30]": 0.0}, "highest_hop": 2, "migration_barrier_eV": {"r²SCAN": 0.52, "PBEsol": 0.51, "RPBE": 0.46}}, "lowest_route_along_[1-30]": {"hops_in_a_repeat": 5, "repeat_A": {"[001]": 0.0, "[1-30]": 9.43}, "highest_hop": 6, "migration_barrier_eV": {"r²SCAN": 2.2, "PBEsol": 2.13, "RPBE": 1.94}}}], "result": {"in the perfect crystal": {"migration_barrier_eV": {"r²SCAN": 1.72, "PBEsol": 1.73, "RPBE": 1.55}}, "along [001]": {"migration_barrier_eV": {"r²SCAN": 0.52, "PBEsol": 0.51, "RPBE": 0.46}}, "along [1-30]": {"migration_barrier_eV": {"r²SCAN": 2.2, "PBEsol": 2.13, "RPBE": 1.94}}, "segregation_energy_eV_negative_if_bound": {"r²SCAN": -0.81, "PBEsol": -0.86, "RPBE": -0.81}, "easiest_top_over_the_lowest_state_in_the_perfect_crystal_eV": {"r²SCAN": -0.3, "PBEsol": -0.35, "RPBE": -0.35}, "easiest_direction_less_the_perfect_crystal_eV": {"r²SCAN": -1.2, "PBEsol": -1.21, "RPBE": -1.09}, "agreement": "The methods agree on the sign. In r²SCAN, PBEsol and RPBE the migration barrier is lower along the boundary. They span 0.12 eV, or 10% of the largest.", "with_the_segregation_energy_counted": {"about": "That difference plus the segregation energy is the change in the activation energy of the flux that this defect carries, while it's dilute and in equilibrium with the perfect crystal. A strongly bound one soon fills its sites, and then gains less. Another defect may carry more.", "easiest_direction_less_the_perfect_crystal_eV": {"r²SCAN": -2.02, "PBEsol": -2.08, "RPBE": -1.9}, "agreement": "The methods agree on the sign. In r²SCAN, PBEsol and RPBE that flux has a lower activation energy along the boundary. They span 0.18 eV, or 9% of the largest."}, "log10_rates": {"about": "The common logarithm of (kT/h) exp(−E/kT), per second, with that migration barrier as E. The prefactor is assumed, and entropies and correlation are left out, so it may be off by a few powers of ten. It's for a defect that is already there.", "at_100_C": {"easiest direction": {"r²SCAN": 5.9, "PBEsol": 6.0, "RPBE": 6.7, "spread": 0.8}, "perfect crystal": {"r²SCAN": -10.3, "PBEsol": -10.5, "RPBE": -8.0, "spread": 2.5}}, "at_400_C": {"easiest direction": {"r²SCAN": 9.3, "PBEsol": 9.3, "RPBE": 9.7, "spread": 0.4}, "perfect crystal": {"r²SCAN": 0.3, "PBEsol": 0.2, "RPBE": 1.5, "spread": 1.3}}}}, "structures": {"of": "C as an interstitial, at the boundary, relaxed in r²SCAN", "cell_A": [[8.9491, 0.0, 0.0], [0.0, 9.4332, 0.0], [0.0, 0.0, 25.0331]], "boundary_at_z_A": 12.52, "symbols": "Ru Al Ru Al Al Ru Al Ru Ru Al Ru Al Al Ru Al Ru Ru Al Ru Al Al Ru Al Ru Ru Al Al Ru Ru Al Ru Al Al Ru Al Ru Ru Al Al Ru Al Ru Al Ru Al Ru Ru Al Ru Al Ru Al Al Ru Ru Al Ru Al Al Ru Al Ru Ru Al Al Ru Al Ru Ru Al Al Ru Ru Al Ru Al Al Ru Al Ru Ru Al Al Ru Al Ru Al Ru Al Ru Ru Al Ru Al Ru Al Al Ru Ru Al Ru Al Al Ru Al Ru Ru Al Al Ru Al Ru Ru Al Al Ru Ru Al Ru Al Al Ru Al Ru Ru Al Al Ru Al Ru Al Ru Al Ru Ru Al Ru Al Ru Al Al Ru Ru Al Ru Al Al Ru Al Ru Ru Al Al Ru Al Ru C", "lowest_form_A": [[1.49, 8.68, 0.61], [0.0, 4.1, 0.86], [1.49, 5.92, 1.69], [0.0, 0.98, 1.96], [0.0, 8.63, 23.53], [1.49, 3.82, 23.87], [0.0, 1.79, 24.47], [0.0, 6.54, 24.73], [4.47, 8.68, 0.61], [2.98, 4.1, 0.86], [4.47, 5.92, 1.69], [2.98, 0.98, 1.96], [2.98, 8.63, 23.53], [4.47, 3.82, 23.87], [2.98, 1.79, 24.47], [2.98, 6.54, 24.73], [7.46, 8.68, 0.61], [5.97, 4.1, 0.86], [7.46, 5.92, 1.69], [5.97, 0.98, 1.96], [5.97, 8.63, 23.53], [7.46, 3.82, 23.87], [5.97, 1.79, 24.47], [5.97, 6.54, 24.73], [1.49, 2.97, 2.54], [0.0, 7.76, 2.62], [0.0, 4.82, 3.62], [1.49, 0.12, 3.69], [1.49, 6.74, 4.48], [0.0, 2.06, 4.54], [1.49, 3.91, 5.48], [0.0, 8.59, 5.54], [-0.01, 5.84, 6.35], [1.49, 1.08, 6.44], [-0.01, 2.94, 7.38], [1.49, 7.68, 7.4], [1.49, 4.9, 8.19], [0.0, 0.17, 8.31], [0.0, 6.69, 9.28], [1.49, 2.06, 9.35], [-0.0, 4.06, 9.92], [1.49, 8.55, 10.2], [0.0, 0.86, 11.04], [1.49, 5.68, 11.3], [0.0, 7.7, 11.98], [-0.2, 3.03, 12.07], [1.49, 0.27, 13.16], [0.0, 5.27, 13.36], [1.49, 3.35, 14.18], [-0.11, 8.34, 14.53], [1.49, 6.42, 15.02], [-0.03, 1.58, 15.18], [0.02, 4.55, 16.13], [1.49, 9.24, 16.2], [1.49, 2.64, 16.99], [0.01, 7.33, 17.07], [1.49, 5.5, 18.0], [0.02, 0.82, 18.08], [0.01, 3.59, 18.89], [1.49, 8.34, 18.96], [0.0, 6.5, 19.92], [1.49, 1.77, 19.94], [1.49, 4.58, 20.76], [0.0, 9.28, 20.83], [0.0, 2.81, 21.82], [1.49, 7.43, 21.88], [0.0, 5.47, 22.54], [1.49, 0.94, 22.7], [4.47, 2.97, 2.54], [2.98, 7.76, 2.62], [2.98, 4.82, 3.62], [4.47, 0.12, 3.68], [4.47, 6.75, 4.47], [2.98, 2.05, 4.54], [4.48, 3.9, 5.48], [2.98, 8.59, 5.54], [2.99, 5.84, 6.35], [4.47, 1.08, 6.43], [2.99, 2.94, 7.38], [4.48, 7.68, 7.4], [4.49, 4.89, 8.21], [2.98, 0.17, 8.31], [2.98, 6.69, 9.28], [4.47, 2.05, 9.36], [2.99, 4.06, 9.92], [4.47, 8.54, 10.18], [2.99, 0.86, 11.04], [4.47, 5.7, 11.32], [2.98, 7.7, 11.98], [3.19, 3.03, 12.07], [4.51, 0.66, 13.14], [2.99, 5.27, 13.36], [4.49, 3.43, 14.26], [3.09, 8.34, 14.53], [4.49, 6.37, 15.08], [3.02, 1.58, 15.18], [2.97, 4.55, 16.13], [4.49, 9.26, 16.26], [4.48, 2.65, 17.03], [2.98, 7.33, 17.07], [4.47, 5.49, 18.02], [2.97, 0.82, 18.08], [2.97, 3.59, 18.89], [4.47, 8.34, 18.96], [2.98, 6.5, 19.92], [4.47, 1.77, 19.94], [4.47, 4.58, 20.77], [2.98, 9.28, 20.83], [2.98, 2.81, 21.82], [4.47, 7.43, 21.88], [2.98, 5.47, 22.54], [4.47, 0.94, 22.7], [7.46, 2.97, 2.54], [5.97, 7.76, 2.62], [5.97, 4.83, 3.62], [7.46, 0.12, 3.68], [7.46, 6.75, 4.47], [5.97, 2.05, 4.54], [7.46, 3.9, 5.48], [5.97, 8.59, 5.54], [5.97, 5.85, 6.34], [7.46, 1.08, 6.43], [5.97, 2.93, 7.39], [7.46, 7.68, 7.4], [7.44, 4.89, 8.21], [5.97, 0.17, 8.31], [5.97, 6.68, 9.29], [7.47, 2.05, 9.36], [5.97, 4.01, 10.02], [7.46, 8.54, 10.18], [5.97, 0.84, 11.0], [7.46, 5.7, 11.32], [5.97, 7.71, 11.97], [5.97, 2.91, 12.22], [7.42, 0.66, 13.14], [5.97, 5.28, 13.36], [7.45, 3.43, 14.26], [5.97, 8.37, 14.51], [7.44, 6.37, 15.08], [5.97, 1.6, 15.18], [5.97, 4.54, 16.16], [7.44, 9.26, 16.26], [7.46, 2.65, 17.03], [5.97, 7.32, 17.08], [7.47, 5.49, 18.02], [5.97, 0.84, 18.1], [5.97, 3.59, 18.91], [7.46, 8.34, 18.96], [5.97, 6.5, 19.92], [7.46, 1.77, 19.94], [7.46, 4.58, 20.77], [5.97, 9.29, 20.82], [5.97, 2.81, 21.82], [7.46, 7.43, 21.88], [5.97, 5.47, 22.53], [7.46, 0.94, 22.7], [1.49, 2.14, 12.49]], "top_of_the_easiest_route_A": [[1.49, 8.68, 0.61], [0.0, 4.1, 0.86], [1.49, 5.92, 1.69], [0.0, 0.98, 1.96], [0.0, 8.63, 23.53], [1.49, 3.82, 23.87], [0.0, 1.79, 24.47], [0.0, 6.54, 24.73], [4.47, 8.68, 0.61], [2.98, 4.1, 0.86], [4.47, 5.92, 1.69], [2.98, 0.98, 1.96], [2.98, 8.63, 23.53], [4.47, 3.82, 23.87], [2.98, 1.79, 24.47], [2.98, 6.54, 24.73], [7.46, 8.68, 0.61], [5.97, 4.1, 0.86], [7.46, 5.92, 1.69], [5.97, 0.98, 1.96], [5.97, 8.63, 23.53], [7.46, 3.82, 23.87], [5.97, 1.79, 24.47], [5.97, 6.54, 24.73], [1.49, 2.97, 2.54], [-0.0, 7.76, 2.62], [-0.01, 4.83, 3.61], [1.49, 0.12, 3.68], [1.48, 6.74, 4.47], [-0.01, 2.06, 4.53], [1.48, 3.91, 5.47], [-0.01, 8.59, 5.54], [-0.03, 5.84, 6.35], [1.48, 1.08, 6.42], [-0.03, 2.94, 7.37], [1.48, 7.67, 7.4], [1.46, 4.9, 8.18], [-0.02, 0.16, 8.3], [-0.02, 6.68, 9.28], [1.48, 2.05, 9.3], [0.0, 4.02, 9.97], [1.48, 8.55, 10.18], [-0.02, 0.84, 11.0], [1.51, 5.68, 11.3], [-0.02, 7.67, 11.95], [-0.1, 2.94, 12.14], [1.47, 0.29, 13.12], [0.04, 5.27, 13.36], [1.58, 3.38, 14.16], [-0.09, 8.3, 14.54], [1.52, 6.4, 15.04], [0.01, 1.57, 15.18], [0.05, 4.56, 16.16], [1.5, 9.24, 16.2], [1.51, 2.65, 17.0], [0.02, 7.33, 17.09], [1.52, 5.5, 18.02], [0.03, 0.82, 18.08], [0.02, 3.59, 18.9], [1.51, 8.34, 18.97], [0.02, 6.5, 19.92], [1.5, 1.77, 19.94], [1.5, 4.58, 20.77], [0.01, 9.28, 20.83], [0.01, 2.81, 21.82], [1.5, 7.43, 21.88], [0.01, 5.47, 22.54], [1.49, 0.94, 22.71], [4.47, 2.97, 2.54], [2.98, 7.76, 2.62], [2.98, 4.83, 3.61], [4.47, 0.12, 3.68], [4.47, 6.74, 4.47], [2.98, 2.06, 4.53], [4.47, 3.9, 5.48], [2.97, 8.59, 5.54], [2.98, 5.84, 6.34], [4.46, 1.08, 6.42], [2.98, 2.94, 7.36], [4.46, 7.68, 7.4], [4.47, 4.9, 8.19], [2.97, 0.16, 8.29], [2.97, 6.7, 9.28], [4.45, 2.06, 9.31], [2.95, 4.06, 9.89], [4.45, 8.57, 10.17], [2.94, 0.92, 11.0], [4.49, 5.78, 11.29], [2.96, 7.74, 11.97], [3.49, 3.11, 12.0], [4.47, 0.69, 13.16], [3.05, 5.3, 13.35], [4.59, 3.45, 14.31], [3.08, 8.34, 14.52], [4.51, 6.38, 15.1], [3.04, 1.6, 15.23], [3.01, 4.55, 16.14], [4.5, 9.26, 16.25], [4.51, 2.65, 17.06], [3.0, 7.33, 17.08], [4.49, 5.5, 18.03], [2.99, 0.82, 18.08], [2.99, 3.58, 18.9], [4.49, 8.34, 18.97], [2.99, 6.5, 19.92], [4.48, 1.77, 19.95], [4.48, 4.58, 20.77], [2.99, 9.29, 20.83], [2.99, 2.81, 21.82], [4.48, 7.43, 21.88], [2.99, 5.47, 22.54], [4.48, 0.94, 22.71], [7.46, 2.97, 2.54], [5.96, 7.76, 2.62], [5.96, 4.83, 3.61], [7.45, 0.12, 3.68], [7.45, 6.75, 4.47], [5.96, 2.05, 4.53], [7.44, 3.9, 5.48], [5.96, 8.59, 5.54], [5.97, 5.84, 6.35], [7.45, 1.08, 6.42], [5.96, 2.94, 7.38], [7.44, 7.68, 7.4], [7.43, 4.88, 8.23], [5.96, 0.17, 8.3], [5.96, 6.68, 9.28], [7.44, 2.06, 9.38], [5.9, 4.01, 10.02], [7.44, 8.54, 10.18], [5.92, 0.88, 11.02], [7.47, 5.62, 11.34], [5.97, 7.73, 11.96], [6.15, 2.95, 12.24], [7.45, 0.62, 13.14], [5.98, 5.31, 13.36], [7.54, 3.43, 14.3], [5.98, 8.36, 14.51], [7.46, 6.35, 15.11], [6.0, 1.59, 15.18], [5.99, 4.55, 16.18], [7.46, 9.25, 16.26], [7.48, 2.65, 17.04], [5.98, 7.32, 17.09], [7.48, 5.5, 18.03], [5.98, 0.83, 18.11], [5.99, 3.59, 18.92], [7.47, 8.34, 18.97], [5.98, 6.5, 19.92], [7.48, 1.77, 19.94], [7.47, 4.58, 20.78], [5.98, 9.29, 20.83], [5.97, 2.81, 21.82], [7.46, 7.43, 21.88], [5.97, 5.47, 22.54], [7.46, 0.94, 22.71], [2.23, 2.01, 12.86]]}, "run_times": ["search for forms and paths on the learned potential PET-MAD (157 atoms): 1,930 s on 16 vCPUs (AMD EPYC).", "r²SCAN relaxations of forms, paths and saddles in the DFT code, 17 runs (129 to 157 atoms): 161 to 2,388 s each on 8 vCPUs (AMD EPYC, Intel Xeon).", "search for forms and paths on the learned potential PET-MAD, 7 runs (129 to 157 atoms): 2 to 1,350 s each on 8 vCPUs (AMD EPYC).", "r²SCAN single point, with a search for lower electronic states, in the DFT code, 14 runs (129 to 157 atoms): 39 to 67 s each on one H100.", "PBEsol stresses of the perfect crystal, for its lattice, in the DFT code (2 atoms): 5 s on 16 vCPUs (AMD EPYC).", "PBEsol single point, with a search for lower electronic states, in the DFT code, 7 runs (128 to 157 atoms): 20 to 23 s each on one H100.", "RPBE stresses of the perfect crystal, for its lattice, in the DFT code (2 atoms): 5 s on 16 vCPUs (AMD EPYC).", "RPBE single point, with a search for lower electronic states, in the DFT code, 6 runs (129 to 157 atoms): 22 to 25 s each on one H100.", "r²SCAN single point, with a search for lower electronic states, in the DFT code, 2 runs (128 to 156 atoms): 28 to 42 s each on one H200.", "RPBE single point, with a search for lower electronic states, in the DFT code (128 atoms): 21 s on one H200."]}